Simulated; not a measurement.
{"formula": "YZn3As3", "space_group": "Pnma", "property": "band gap", "method": {"name": "HSE06, without phonons or spin–orbit coupling, but for the values that name the coupling", "program": "dft", "known_error": "In our tests on 27 semiconductors to which it gave under 1 eV, HSE06 missed the measured gap by 0.2 eV on average."}, "notes": ["HSE06's band edges were sought on its k-mesh, at points where the ground state's bands lie at or near their edges, and where its own levels pointed to a narrower gap. So a place that symmetry doesn't fix is usually taken from those bands, and is only rough.", "In our tests on 16 gaps under 4 eV, HSE06 with the coupling was 0.2 eV narrower than measured on average, and it can be 1 eV narrower in an ionic crystal.", "Coordinates of k are in the reciprocal axes of the conventional cell."], "values": {"band_gap_eV": 0.56, "gap_type": "indirect", "valence_top_at": "Γ", "conduction_bottom_at": "near k = (0.42, 0, 0)", "least_direct_gap_eV": 0.66, "least_direct_gap_at": "near k = (0.33, 0, 0)", "band_gap_with_spin_orbit_eV": 0.48}, "structure": {"cell": {"a": 12.507, "b": 3.996, "c": 11.36}, "sites": [["Y", "4c", 0.1621, 0.25, 0.0598], ["Zn", "4c", 0.0557, 0.25, 0.7659], ["Zn", "4c", 0.2253, 0.25, 0.3413], ["Zn", "4c", 0.4332, 0.25, 0.9588], ["As", "4c", 0.1426, 0.25, 0.5653], ["As", "4c", 0.3566, 0.25, 0.7532], ["As", "4c", 0.4154, 0.25, 0.3917]], "relaxed_in": "r²SCAN", "starting_structure": "a guess, made by putting other elements into another crystal's structure, and relaxing or resizing it with learned potentials"}, "ground_state": {"method": "r²SCAN", "program": "dft", "energy_above_hull_meV_per_atom": 56, "band_gap_eV": 0.34, "magnetic_order": "none"}, "notes_on_the_results": {"notes": ["At their nearest, the two edges' k-points lie 0.21 Å⁻¹ apart.", "The gap with spin–orbit coupling is HSE06's, less the 0.08 eV that the coupling takes from the gap in r²SCAN on this structure.", "The remaining notes are on the crystal's structure and ground state.", "The crystal lies 56 meV per atom above another structure of this formula, one built by analogy with a form of NdZn₃As₃, in space group Ama2."]}, "run_times": {"this_property": ["HSE06 single point with band energies (28 atoms, 32 k-points, bands at 2 k-points): 1.7 min on 32 vCPUs (Intel Xeon).", "r²SCAN+SOC single point with band energies (28 atoms, 32 k-points, with a search for the band edges over many further k-points): 38 s on 16 vCPUs (Intel Xeon).", "Together these used 63 vCPU-minutes.", "Of these, the runs added for a study of the band edges with spin–orbit coupling (methods run: r²SCAN+SOC) used 10 vCPU-minutes.", "A calculation may also rest on runs that weren't added for it."]}}